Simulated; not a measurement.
{"series": "Selective deposition: Ru(tmm)(CO)₃ [tricarbonyl(trimethylenemethane)ruthenium] on a layer of SiPh(OMe)₃ [trimethoxy(phenyl)silane] on each surface", "what_changes": "the surface", "about": "These values are gathered from the members' own records, and the series may have further members that aren't given here. A pair of members is compared in the methods that have both. The methods disagree on it if two put it in opposite orders, each by more than any stated margin, and it's otherwise too close to tell if one is within that margin. Signs are counted likewise. A percentage is null where the mean size is within the margin. Agreement between methods doesn't show that they're right.", "quantities": [{"quantity": "the whole precursor's adsorption energy on the full layer, in eV", "methods_and_checks": ["Plane-wave PAW DFT on slabs in the DFT code. Learned potentials proposed the structures, r²SCAN+rVV10 converged them, and any other method is a single point on those. Energies have no zero-point terms. Each member has the fastest of its searched reactions, by transition-state theory at 250 °C and 10 Pa, so the sort can change along the series. A product can fall back until its by-product leaves, or until a further step uses it up, which is assumed to take a second. An H atom that splits off an arriving molecule on a metal is assumed not to return. The layer is one packing in a small periodic cell, on an ideal slab, and a missing molecule repeats in every cell. A real layer has a range of gaps, and boundaries and dirt, and can spread aside to make room. A co-reactant can also change it, as by hydrolysing a silane's remaining ligands. So these numbers don't say whether a real film grows. No barrier in a layer has been checked against a measurement. Forty cases on layers were searched again, from another seed and with twice the effort. In r²SCAN+rVV10, 76 bound states moved by 0.06 eV on average (5% of the binding), and three were lower by 0.2 to 0.9 eV. 126 reactions' tops moved by 0.15 eV (13% of their mean distance from the gas's level): 12 were lower by 0.2 to 1.3 eV, and 14 higher by 0.2 to 1.0. So the fastest rate at 250 °C moved over a hundredfold on 17 of 75 faces. Both searches share their potentials and their rules for sites, and can miss the same path. These are calculated steps on ideal slabs, and no forecast of whether or where a film grows, even where the methods agree. A rule that we built on such steps called 22 of 50 published cases of selective deposition rightly (44%), where always saying “no selectivity” gets 25."], "members": [{"member": "amorphous SiO₂ with 4.1 OH per nm²", "r²SCAN+rVV10": -0.68, "rev-vdW-DF2": -0.58, "optB88-vdW": -0.84, "HSE06-D3(BJ)": -0.69, "ωB97M-V": -0.73}]}, {"quantity": "the energy of the fastest reaction's top on the full layer, from the reactants, in eV", "methods_and_checks": ["Plane-wave PAW DFT on slabs in the DFT code. Learned potentials proposed the structures, r²SCAN+rVV10 converged them, and any other method is a single point on those. Energies have no zero-point terms. Each member has the fastest of its searched reactions, by transition-state theory at 250 °C and 10 Pa, so the sort can change along the series. A product can fall back until its by-product leaves, or until a further step uses it up, which is assumed to take a second. An H atom that splits off an arriving molecule on a metal is assumed not to return. The layer is one packing in a small periodic cell, on an ideal slab, and a missing molecule repeats in every cell. A real layer has a range of gaps, and boundaries and dirt, and can spread aside to make room. A co-reactant can also change it, as by hydrolysing a silane's remaining ligands. So these numbers don't say whether a real film grows. No barrier in a layer has been checked against a measurement. Forty cases on layers were searched again, from another seed and with twice the effort. In r²SCAN+rVV10, 76 bound states moved by 0.06 eV on average (5% of the binding), and three were lower by 0.2 to 0.9 eV. 126 reactions' tops moved by 0.15 eV (13% of their mean distance from the gas's level): 12 were lower by 0.2 to 1.3 eV, and 14 higher by 0.2 to 1.0. So the fastest rate at 250 °C moved over a hundredfold on 17 of 75 faces. Both searches share their potentials and their rules for sites, and can miss the same path. These are calculated steps on ideal slabs, and no forecast of whether or where a film grows, even where the methods agree. A rule that we built on such steps called 22 of 50 published cases of selective deposition rightly (44%), where always saying “no selectivity” gets 25."], "members": [{"member": "amorphous SiO₂ with 4.1 OH per nm²", "note": "[C₈H₁₁O₂Si]* + Ru(tmm)(CO)₃ → [C₈H₁₁O₂Si]Ru(tmm)(CO)₂* + CO, where the inhibitor's group is in square brackets.", "r²SCAN+rVV10": 1.14, "rev-vdW-DF2": 1.25, "optB88-vdW": 0.89, "HSE06-D3(BJ)": 1.2, "ωB97M-V": 0.94}]}, {"quantity": "the whole precursor's adsorption energy on the layer with one molecule missing, in eV", "methods_and_checks": ["Plane-wave PAW DFT on slabs in the DFT code. Learned potentials proposed the structures, r²SCAN+rVV10 converged them, and any other method is a single point on those. Energies have no zero-point terms. Each member has the fastest of its searched reactions, by transition-state theory at 250 °C and 10 Pa, so the sort can change along the series. A product can fall back until its by-product leaves, or until a further step uses it up, which is assumed to take a second. An H atom that splits off an arriving molecule on a metal is assumed not to return. The layer is one packing in a small periodic cell, on an ideal slab, and a missing molecule repeats in every cell. A real layer has a range of gaps, and boundaries and dirt, and can spread aside to make room. A co-reactant can also change it, as by hydrolysing a silane's remaining ligands. So these numbers don't say whether a real film grows. No barrier in a layer has been checked against a measurement. Forty cases on layers were searched again, from another seed and with twice the effort. In r²SCAN+rVV10, 76 bound states moved by 0.06 eV on average (5% of the binding), and three were lower by 0.2 to 0.9 eV. 126 reactions' tops moved by 0.15 eV (13% of their mean distance from the gas's level): 12 were lower by 0.2 to 1.3 eV, and 14 higher by 0.2 to 1.0. So the fastest rate at 250 °C moved over a hundredfold on 17 of 75 faces. Both searches share their potentials and their rules for sites, and can miss the same path. These are calculated steps on ideal slabs, and no forecast of whether or where a film grows, even where the methods agree. A rule that we built on such steps called 22 of 50 published cases of selective deposition rightly (44%), where always saying “no selectivity” gets 25."], "members": [{"member": "amorphous SiO₂ with 4.1 OH per nm²", "r²SCAN+rVV10": -0.78, "rev-vdW-DF2": -0.68, "optB88-vdW": -0.99, "HSE06-D3(BJ)": -0.83, "ωB97M-V": -0.83}]}]}